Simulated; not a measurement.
{"formula": "Ag2P2O7", "space_group": "C2/c", "property": "phonon spectrum", "method": {"name": "harmonic phonons by finite displacements in r²SCAN", "program": "The DFT code for the forces and phonopy 4.13 for the interpolation, with our own scripts for the force constants and sums", "known_error": "In our tests of r²SCAN on magnetic insulators, mostly with a U, the highest optical frequency at Γ, without any longitudinal shift, was typically 1% from the measured one and at worst 35% (17 crystals), and the entropy, which lacks the spins' part, up to 22% too low (4)."}, "notes": ["The force constants are from frozen waves at 6 distinct wavevectors, on a superlattice that is at least 10 Å across.", "The LO–TO splitting is from Born charges and ε∞ found by perturbation theory with PBEsol+U, on the crystal as relaxed in PBEsol+U, with a U of 5 eV on Ag, so the longitudinal modes and the highest frequency are less sure than the rest.", "The optical frequencies at Γ are without the shift of the longitudinal modes.", "The sums over the modes are given whether or not the crystal survives to each temperature, and leave out anharmonicity, thermal expansion and the spins' part.", "The forces are those of its calculated ferrimagnetic order at 0 K.", "An instability between the calculated wavevectors could be missed, as could a weak one to a uniform strain.", "The Debye temperature is that of a Debye spectrum with the same mean frequency, and can lie far from the usual one, which rests on the sound waves.", "The dispersion's lines are in the reciprocal axes of the conventional cell, and run from Γ up to the wave that doubles the primitive cell. A point with * is interpolated, which is least sure for the lowest branches, and can make a real mode imaginary. At ζ = 0 the longitudinal modes have their shift for that direction.", "Wavevectors q are in the reciprocal axes of the conventional cell.", "The remaining notes are on the crystal's structure and ground state.", "r²SCAN can choose the wrong magnetic order, or give one to a crystal that really has none."], "caution": "The crystal's structure or ground state is in some doubt; see the notes after the results.", "values": {"has_imaginary_modes": false, "highest_frequency_cm-1": 1169, "optical_frequencies_at_gamma_cm-1": [47, 70, 72, 76, 85, 90, 91, 108, 113, 126, 129, 142, 145, 147, 156, 177, 177, 206, 208, 232, 234, 266, 269, 282, 295, 316, 325, 326, 335, 354, 383, 396, 419, 427, 428, 435, 466, 496, 508, 516, 543, 546, 552, 570, 590, 608, 633, 710, 711, 856, 857, 939, 946, 948, 950, 1023, 1054, 1054, 1061, 1114, 1126, 1136, 1137], "highest_longitudinal_frequency_at_gamma_cm-1": 1169, "frequencies_at_zone_boundary_cm-1": {"q = (1, 0, 0)": [40, 45, 54, 65, 70, 77, 88, 94, 101, 103, 113, 115, 124, 130, 134, 135, 137, 144, 172, 175, 181, 212, 218, 258, 261, 269, 302, 303, 307, 311, 341, 345, 361, 380, 396, 410, 424, 428, 442, 445, 502, 515, 531, 547, 549, 557, 572, 583, 623, 624, 709, 713, 858, 867, 944, 946, 948, 962, 1023, 1050, 1054, 1058, 1124, 1132, 1139, 1139], "q = (0, 0, 1/2)": [40, 40, 52, 52, 62, 62, 85, 85, 98, 98, 106, 106, 125, 125, 139, 139, 148, 148, 167, 167, 218, 218, 232, 232, 260, 260, 306, 306, 311, 311, 338, 338, 369, 369, 410, 410, 423, 423, 447, 447, 501, 501, 534, 534, 553, 553, 580, 580, 622, 622, 710, 710, 858, 858, 948, 948, 953, 953, 1053, 1053, 1068, 1068, 1118, 1118, 1137, 1137], "q = (1, 0, 1/2)": [44, 44, 57, 57, 66, 66, 81, 81, 100, 100, 117, 117, 123, 123, 136, 136, 151, 151, 186, 186, 198, 198, 234, 234, 266, 266, 297, 297, 312, 312, 333, 333, 371, 371, 412, 412, 425, 425, 445, 445, 511, 511, 536, 536, 553, 553, 577, 577, 625, 625, 711, 711, 864, 864, 946, 946, 954, 954, 1038, 1038, 1057, 1057, 1132, 1132, 1137, 1137], "q = (1/2, 1/2, 1/2)": [45, 52, 56, 61, 65, 78, 80, 97, 100, 105, 113, 125, 125, 133, 135, 142, 144, 157, 164, 180, 193, 222, 224, 236, 244, 267, 283, 302, 303, 323, 324, 344, 348, 387, 393, 420, 426, 429, 440, 453, 505, 510, 533, 540, 544, 553, 569, 586, 617, 630, 713, 714, 856, 858, 942, 943, 948, 955, 1032, 1034, 1056, 1057, 1122, 1136, 1148, 1169], "q = (1/2, 1/2, 0)": [50, 52, 61, 65, 66, 75, 86, 89, 99, 109, 110, 120, 128, 132, 135, 138, 149, 150, 165, 186, 194, 214, 216, 237, 257, 276, 285, 296, 300, 317, 322, 345, 361, 380, 397, 421, 424, 431, 437, 457, 501, 516, 531, 539, 541, 552, 566, 589, 622, 626, 713, 715, 856, 860, 941, 942, 946, 958, 1027, 1043, 1056, 1058, 1126, 1132, 1147, 1169]}, "dispersion_cm-1": {"(ζ, 0, 0)": {"ζ = 0": [0, 0, 0, 47, 70, 72, 76, 85, 90, 91, 108, 113, 126, 129, 142, 145, 149, 156, 177, 177, 206, 208, 232, 238, 266, 269, 282, 295, 316, 325, 326, 335, 354, 383, 401, 419, 427, 429, 435, 466, 496, 516, 517, 543, 552, 554, 570, 600, 608, 633, 710, 711, 856, 872, 944, 946, 948, 950, 1023, 1054, 1054, 1061, 1126, 1136, 1137, 1137], "ζ = 1/2*": [30, 36, 49, 60, 63, 69, 78, 92, 97, 100, 107, 110, 124, 131, 137, 143, 143, 153, 159, 185, 204, 212, 216, 245, 263, 272, 292, 301, 315, 319, 326, 341, 357, 376, 406, 416, 424, 428, 438, 456, 499, 516, 523, 550, 551, 551, 576, 584, 618, 629, 709, 712, 857, 870, 944, 946, 948, 957, 1023, 1053, 1054, 1058, 1125, 1134, 1138, 1139], "ζ = 1": [40, 45, 54, 65, 70, 77, 88, 94, 101, 103, 113, 115, 124, 130, 134, 135, 137, 144, 172, 175, 181, 212, 218, 258, 261, 269, 302, 303, 307, 311, 341, 345, 361, 380, 396, 410, 424, 428, 442, 445, 502, 515, 531, 547, 549, 557, 572, 583, 623, 624, 709, 713, 858, 867, 944, 946, 948, 962, 1023, 1050, 1054, 1058, 1124, 1132, 1139, 1139]}, "(0, ζ, 0)": {"ζ = 0": [0, 0, 0, 47, 71, 72, 76, 86, 91, 92, 108, 113, 126, 129, 143, 145, 147, 160, 177, 177, 206, 211, 232, 234, 269, 270, 282, 295, 316, 325, 326, 336, 359, 383, 396, 419, 427, 428, 435, 469, 496, 508, 516, 543, 546, 552, 570, 590, 608, 636, 711, 714, 856, 857, 939, 946, 948, 964, 1023, 1054, 1055, 1061, 1114, 1136, 1137, 1169], "ζ = 1/2*": [51, 55, 55, 67, 69, 80, 87, 94, 94, 105, 108, 116, 121, 129, 140, 148, 151, 155, 160, 177, 200, 204, 224, 235, 259, 275, 281, 295, 304, 318, 339, 341, 345, 385, 398, 419, 424, 431, 437, 459, 501, 516, 529, 537, 546, 550, 567, 589, 622, 626, 713, 715, 856, 860, 941, 942, 946, 959, 1025, 1045, 1055, 1058, 1123, 1132, 1158, 1160], "ζ = 1": [40, 45, 54, 65, 70, 77, 88, 94, 101, 103, 113, 115, 124, 130, 134, 135, 137, 144, 172, 175, 181, 212, 218, 258, 261, 269, 302, 303, 307, 311, 341, 345, 361, 380, 396, 410, 424, 428, 442, 445, 502, 515, 531, 547, 549, 557, 572, 583, 623, 624, 709, 713, 858, 867, 944, 946, 948, 962, 1023, 1050, 1054, 1058, 1124, 1132, 1139, 1139]}, "(0, 0, ζ)": {"ζ = 0": [0, 0, 0, 47, 70, 72, 77, 85, 90, 91, 108, 113, 126, 129, 142, 146, 152, 156, 177, 177, 206, 208, 232, 238, 266, 269, 283, 295, 316, 325, 326, 335, 354, 383, 401, 419, 427, 428, 435, 466, 496, 509, 516, 543, 552, 557, 570, 591, 608, 633, 710, 711, 856, 859, 946, 948, 950, 957, 1054, 1054, 1061, 1078, 1115, 1126, 1136, 1137], "ζ = 1/4*": [25, 28, 38, 48, 63, 74, 79, 84, 90, 92, 112, 116, 120, 130, 136, 144, 151, 151, 172, 173, 210, 217, 229, 237, 263, 264, 294, 299, 315, 321, 328, 340, 354, 386, 397, 420, 422, 427, 438, 459, 498, 506, 523, 542, 551, 555, 573, 587, 613, 630, 710, 711, 857, 859, 947, 948, 951, 955, 1053, 1053, 1063, 1074, 1115, 1123, 1137, 1138], "ζ = 1/2": [40, 40, 52, 52, 62, 62, 85, 85, 98, 98, 106, 106, 125, 125, 139, 139, 148, 148, 167, 167, 218, 218, 232, 232, 260, 260, 306, 306, 311, 311, 338, 338, 369, 369, 410, 410, 423, 423, 447, 447, 501, 501, 534, 534, 553, 553, 580, 580, 622, 622, 710, 710, 858, 858, 948, 948, 953, 953, 1053, 1053, 1068, 1068, 1118, 1118, 1137, 1137]}}, "density_of_states": {"bin_width_cm-1": 100, "percent_of_modes": [14, 18, 11, 10, 9, 12, 3, 3, 3, 6, 6, 6]}, "mean_frequency_cm-1": 454, "mean_frequency_by_element_cm-1": {"Ag": 142, "P": 606, "O": 500}, "debye_temperature_of_the_mean_frequency_K": 871, "widest_gap_cm-1": 140, "branch_groups": [{"branches": 40, "range_cm-1": [0, 469], "kinetic_energy_percent": {"O": 58, "Ag": 29, "P": 12}}, {"branches": 10, "range_cm-1": [496, 636], "kinetic_energy_percent": {"O": 78, "P": 20}}, {"branches": 2, "range_cm-1": [709, 716], "kinetic_energy_percent": {"O": 51, "P": 49}}, {"branches": 2, "range_cm-1": [856, 882], "kinetic_energy_percent": {"O": 80, "P": 20}}, {"branches": 4, "range_cm-1": [939, 964], "kinetic_energy_percent": {"O": 77, "P": 23}}, {"branches": 4, "range_cm-1": [1021, 1077], "kinetic_energy_percent": {"O": 72, "P": 27}}, {"branches": 4, "range_cm-1": [1114, 1169], "kinetic_energy_percent": {"O": 58, "P": 42}}], "zero_point_energy_meV_per_atom": 84.5, "vibrational_free_energy_meV_per_atom": {"50 K": 84, "100 K": 82, "200 K": 71, "298 K": 54, "600 K": -31, "1000 K": -196}, "vibrational_entropy_J_per_K_mol_atoms": {"50 K": 2.3, "100 K": 6.4, "200 K": 13.7, "298 K": 19.8, "600 K": 33.5, "1000 K": 45.2}, "isochoric_heat_capacity_J_per_K_mol_atoms": {"50 K": 4.0, "100 K": 8.0, "200 K": 13.5, "298 K": 16.9, "600 K": 21.8, "1000 K": 23.7}, "isochoric_specific_heat_at_298_K_J_per_g_K": 0.477, "mean_on_site_force_constant_N_per_m": {"Ag": 201, "P": 913, "O": 336}, "rms_displacement_along_one_axis_at_298_K_Å": {"Ag": 0.104, "P": 0.088, "O": 0.117}, "rms_displacement_along_one_axis_at_0_K_Å": {"Ag": 0.041, "P": 0.043, "O": 0.063}, "rms_displacement_by_axis_at_298_K_Å": {"Ag": {"a": 0.084, "b": 0.122, "c": 0.102}, "P": {"a": 0.081, "b": 0.097, "c": 0.084}, "O": {"a": 0.101, "b": 0.131, "c": 0.116}}}, "structure": {"cell": {"a": 13.695, "b": 5.066, "c": 8.607, "beta": 97.22}, "sites": [["Ag", "4a", 0, 0, 0], ["Ag", "4c", 0.25, 0.25, 0], ["P", "8f", 0.1069, 0.3888, 0.2622], ["O", "4e", 0, 0.5317, 0.25], ["O", "8f", 0.1101, 0.2701, 0.0963], ["O", "8f", 0.1117, 0.1819, 0.3896], ["O", "8f", 0.1829, 0.3958, 0.7847]], "relaxed_in": "r²SCAN", "starting_structure": "a guess, made by putting other elements into another crystal's structure, and relaxing or resizing it with learned potentials"}, "ground_state": {"method": "r²SCAN", "program": "dft", "energy_above_hull_meV_per_atom": 0, "magnetic_order": "ferrimagnetic"}, "notes_on_the_results": {"notes": ["The zone's boundary is listed only where a wave doubles the cell. The softest mode there has 75% of its kinetic energy on Ag and 22% on O. Ag moves furthest.", "The remaining notes are on the crystal's structure and ground state.", "Its opposed Ag moments are equal, as in an antiferromagnet, and it counts as ferrimagnetic only because no symmetry relates their sites.", "Without a U, the gap in r²SCAN of a compound with moments on an open d shell can be several times too narrow."]}, "run_times": {"this_property": ["r²SCAN single point, 166 runs (spin-polarised): from 32 s (22 atoms, 192 k-points) to 2.7 min (44 atoms, 96 k-points) on 16 vCPUs, summing to 4.9 h.", "PBEsol+U single point, 4 runs (22 atoms, spin-polarised): from 12 s (24 k-points, light settings) to 17 s (36 k-points) on 4 vCPUs (AMD EPYC), summing to 57 s.", "PBEsol+U single point, 2 runs (22 atoms, spin-polarised): 19 s (162 k-points) and 20 s (192 k-points) on 16 vCPUs (AMD EPYC).", "PBEsol+U search for the lowest filling of the orbitals, 2 runs (22 atoms, spin-polarised, light settings): 7 s (9 k-points) and 17 s (12 k-points) on 4 vCPUs (AMD EPYC).", "PBEsol+U relaxation (22 atoms, 72 k-points, spin-polarised, 8 steps): 23 s on 16 vCPUs (AMD EPYC).", "PBEsol+U single point with band energies, 2 runs (22 atoms, 162 k-points, spin-polarised): 11 s (bands at 25 k-points) and 36 s (bands at 157 k-points) on 16 vCPUs (AMD EPYC).", "PBEsol+U DFPT permittivity and Born charges with their ground state (22 atoms, 162 k-points, further k-points of its own for the field's response, spin-polarised): 3.1 min on 16 vCPUs (AMD EPYC).", "phonopy, phonon spectrum and thermal properties from given force constants (22 atoms): 9 s on 4 vCPUs (AMD EPYC).", "phonopy, phonon density of states from given force constants (22 atoms): 4 s on 4 vCPUs (AMD EPYC).", "phonopy, phonon dispersion from given force constants (22 atoms): 2 s on 4 vCPUs (AMD EPYC).", "Together these used 80 vCPU-hours."]}}